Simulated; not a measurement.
{"series": "Paramagnetic pairs with Al on a site of La in hexagonal La₂O₃, at the charge -1", "what_changes": "its partner (a small v is a vacancy)", "about": "These values are gathered from the members' own records, and the series may have further members that aren't given here. A pair of members is compared in the methods that have both. The methods disagree on it if two put it in opposite orders, each by more than any stated margin, and it's otherwise too close to tell if one is within that margin. Signs are counted likewise. A percentage is null where the mean size is within the margin. Agreement between methods doesn't show that they're right.", "quantities": [{"quantity": "the principal hyperfine coupling of ¹³⁹La, for the shell and along the axis where it's largest in HSE06, in MHz", "methods_and_checks": ["These are calculated by DFT in VASP, in HSE06, a dielectric-dependent PBE0, r²SCAN and PBEsol, all at HSE06's static structure, with no spin–orbit coupling. Even in the hybrids, a small isotropic part can be off by tens of per cent or more for that reason, as each record's tests on radicals show. Each cell has one k-point. For the same spin density a coupling goes as 1/S. Against measured couplings, HSE06's median error in size was 7% for nuclei other than transition-metal guests' own, which passed our check, and 39% for those, which missed it: d³ and d⁵ ions were too small, and the d⁷ and d⁸ ions of Co, Ni and Cu too large."], "members": [{"member": "Y_La, S = 1/2", "HSE06": 31.7, "DD-PBE0": 31.8, "r²SCAN": 36.8, "PBEsol": 36.8}, {"member": "v_O, S = 1/2", "note": "on site 2 of O's 2 kinds (4 La at a mean 2.39 Å in the crystal)", "HSE06": 139.0, "DD-PBE0": 138.0, "r²SCAN": 144.0}]}, {"quantity": "the principal hyperfine coupling of ¹⁷O, for the shell and along the axis where it's largest in HSE06, in MHz", "methods_and_checks": ["These are calculated by DFT in VASP, in HSE06, a dielectric-dependent PBE0, r²SCAN and PBEsol, all at HSE06's static structure, with no spin–orbit coupling. Even in the hybrids, a small isotropic part can be off by tens of per cent or more for that reason, as each record's tests on radicals show. Each cell has one k-point. For the same spin density a coupling goes as 1/S. Against measured couplings, HSE06's median error in size was 7% for nuclei other than transition-metal guests' own, which passed our check, and 39% for those, which missed it: d³ and d⁵ ions were too small, and the d⁷ and d⁸ ions of Co, Ni and Cu too large."], "members": [{"member": "Y_La, S = 1/2", "HSE06": -12.1, "DD-PBE0": -12.0, "r²SCAN": -14.4, "PBEsol": -7.79}, {"member": "v_O, S = 1/2", "note": "on site 2 of O's 2 kinds (4 La at a mean 2.39 Å in the crystal)", "HSE06": -10.2, "DD-PBE0": -10.1, "r²SCAN": -12.2, "PBEsol": -6.35}], "agreement": {"margin": 1.0, "all methods": {"on_each_member's_sign": {"agree": 2, "disagree": 0}, "on_each_pair's_order": {"agree": 1, "disagree": 0}}, "DD-PBE0 against HSE06": {"on_each_member's_sign": {"agree": 2, "disagree": 0}, "on_each_pair's_order": {"agree": 1, "disagree": 0}, "mean_difference": 0.1, "mean_absolute_difference_as_percent_of_the_mean_size": 0.9, "mean_absolute_difference_in_changes_between_members_as_percent_of_their_mean_size": 0.0}, "r²SCAN against HSE06": {"on_each_member's_sign": {"agree": 2, "disagree": 0}, "on_each_pair's_order": {"agree": 1, "disagree": 0}, "mean_difference": -2.15, "mean_absolute_difference_as_percent_of_the_mean_size": 19.3, "mean_absolute_difference_in_changes_between_members_as_percent_of_their_mean_size": 15.8}, "PBEsol against HSE06": {"on_each_member's_sign": {"agree": 2, "disagree": 0}, "on_each_pair's_order": {"agree": 1, "disagree": 0}, "mean_difference": 4.08, "mean_absolute_difference_as_percent_of_the_mean_size": 36.6, "mean_absolute_difference_in_changes_between_members_as_percent_of_their_mean_size": 24.2}}}]}